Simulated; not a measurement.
{"reaction": "ZnCl2 + SiH2Cl2 → ZnHCl + SiHCl3", "what": "Exchange of ligands in the gas: Cl on Zn changes places with H on the Si of SiH2Cl2.", "about": "One reaction of two uncharged molecules in the gas. The first is a precursor for atomic layer or chemical vapour deposition, a fragment of one or the product of its earlier exchanges, and the other a co-reactant, etchant, by-product or radical that it may meet. Such reactions run where doses overlap, and are only analogues of those on a surface. The reaction was listed by rule, so the same pair may react faster in another way, and its molecules may never have been made. Each is taken as a monomer, though some, such as BH3 and many of Al's, dimerise. Formulas show which atoms are joined, and no multiple bonds.", "method": {"program": "PySCF 2.15.1, in Gaussian basis sets with density fitting. Elements beyond Kr have scalar-relativistic core potentials, and lighter ones no relativity.", "search": "The learned potential OrbMol-v2 searched each molecule's shapes, conformers and spins. It sought the path from random guesses with the bonds half made, and by drawing the free molecules together, and followed each saddle down on both sides. Isomers of one complex are taken to interconvert freely.", "structures": "The lowest few forms of each molecule and the lowest path's saddles were relaxed in ωB97X-D3(BJ), in def2-TZVP with def2-SVP on C and H. So were that path's intermediates, and the reactants' complex and the deepest one where the potential binds them by over 34 kJ/mol, in one whole spin. That functional also gave the harmonic vibrations (by finite differences), the dipoles, the Mayer bond orders and the Hirshfeld charges, whose free atoms are spherical, spin-restricted Hartree–Fock ones.", "energies": "Single points on those structures in def2-TZVPD, with no counterpoise correction. ωB97M-V is the main method, and each molecule has the spin that is lowest in it. Open shells are unrestricted, and so is a singlet saddle, pair's complex or molecule with a partly filled d shell, where ωB97X-D3(BJ) finds that lower. Those states were tested for stability only in that functional, from which the others start. The d⁰ molecules of Cr, Ru and Os were tested too, unless a doubt says otherwise, but are taken as open shells only where all four functionals prefer that by 8 kJ/mol or more, since exact exchange favours it. Other singlet molecules are restricted and untested. r²SCAN has no exact exchange, and usually puts barriers too low. Spin–orbit coupling is left out, but for the levels of free O, OH and halogen atoms, which are from separate first-order PBE0 runs in our DFT code.", "CCSD(T)": "On restricted Hartree–Fock orbitals with a frozen core, in def2-TZVPP, plus MP2's change on going to def2-QZVPP. It isn't extrapolated to a complete basis. Transition metals' outer s and p shells, and the d shells of Ga to Br and In to I, are correlated in these valence bases with no counterpoise correction, which overbinds their saddles and complexes (by up to 26 kJ/mol, or 39%, in a few tests in MP2).", "thermal_terms": "Ideal gases at 1 bar, of rigid rotors with unscaled harmonic vibrations, each in one conformer. The entropy of modes under about 100 cm⁻¹ is damped by Grimme's formula. All the methods share these terms.", "rates": "Transition-state theory from the free reactants over each saddle, with Eckart's tunnelling. That is in series with their meeting, as hard spheres 5 Å across, and with the products' parting, by detailed balance with such a meeting (or for a single product, with its falling apart at kT/h). They're forward rates, in the limit of high pressure, with any complex in a steady state. An error of 10 kJ/mol changes one eightfold at 300 °C. The shared entropies' error can be tenfold too, and isn't in the spread."}, "known_errors": ["Against measurements on small molecules, ωB97M-V missed three of our five marks. Its reaction enthalpies are off by 7 kJ/mol on average (8%) in 27 cases with no transition metal, which passed, and by 20 (24%) in 14 with one, which missed. Its 16 rates of abstraction are off threefold on average, which passed. Its 12 other rates are off twentyfold, and their changes between like cases by 106%, which missed. The worst are its only two of transition metals: Ti(NMe2)4 with NH3 is ten million times too slow, for no known reason, and Fe(CO)4 with H2, which changes spin, 20,000 times too fast. Its 20 activation energies are off by 7 kJ/mol (42%), which missed. In that order CCSD(T), which lacks that Ti case, is off by 6%, 16%, elevenfold, eightfold and 21%. Four more cases have no calculated rate. Nearly all the rates are of silanes and germanes, and none is of Mo, W, Ru, Rh or Ir, nor of an exchange between centres, a silylation, an addition to an oxo or a transfer of O.", "In 47 random cases with a rate, most of them small, a separate search from other random starts gave one over ten times higher in 1 (2%), by 300,000 times, and over ten times lower in 2.", "DFT refines only the potential's lowest saddle for a stage, unless that fails. "], "molecules": {"ZnCl2": {"spin": "singlet", "reacting_bonds": ["Zn–Cl 2.08 Å, order 1.10"], "charges_e": ["Zn +0.56"], "dipole_D": 0.03, "symmetry_number": 2}, "SiH2Cl2": {"spin": "singlet", "reacting_bonds": ["Si–H 1.47 Å, order 0.94"], "charges_e": ["Si +0.35"], "dipole_D": 1.23, "symmetry_number": 2}, "ZnHCl": {"spin": "singlet", "reacting_bonds": ["Zn–H 1.52 Å, order 0.96"], "charges_e": ["Zn +0.45"], "dipole_D": 1.77, "symmetry_number": 1}, "SiHCl3": {"spin": "singlet", "reacting_bonds": ["Si–Cl 2.03 Å, order 1.22"], "charges_e": ["Si +0.35"], "dipole_D": 0.83, "symmetry_number": 3}}, "reaction_enthalpy_at_298_K_kJ_mol": {"ωB97M-V": 13.5, "PW6B95-D3(BJ)": 17.7, "PBE0-D3(BJ)": 16.5, "r²SCAN-D4": 12.8, "CCSD(T)": 24.3, "range": "11.5 kJ/mol, 68% of their mean size", "signs": "agree"}, "of_which_zero_point_kJ_mol": -3.4, "reaction_entropy_at_298_K_J_mol_K": -2.4, "ωB97M-V_reaction_free_energy_at_1_bar_kJ_mol": {"100 °C": 14.1, "200 °C": 13.8, "300 °C": 13.5, "400 °C": 13.0}, "paths": [{"whole_spin": "singlet", "tries": 192, "path": "The lowest found. A lower one may exist.", "stages": [{"saddle_between": "the reactants' complex and the products' complex, by descents in DFT", "imaginary_mode_cm-1": "59i", "enthalpy_over_the_free_reactants_at_298_K_kJ_mol": {"ωB97M-V": 85.2, "PW6B95-D3(BJ)": 73.1, "PBE0-D3(BJ)": 72.8, "r²SCAN-D4": 72.1, "CCSD(T)": 80.0, "range": "13.1 kJ/mol, 17% of their mean size", "signs": "agree"}, "of_which_zero_point_kJ_mol": 3.7, "entropy_at_298_K_J_mol_K": -150.6, "parting": ["Zn–Cl 2.42 Å, order 0.44", "Si–H 1.62 Å, order 0.53"], "forming": ["Zn–H 1.73 Å, order 0.40", "Si–Cl 2.23 Å, order 0.80"], "other_bonds_between_the_two": ["Zn–Cl 2.55 Å, order 0.31", "Zn–Si 2.60 Å, order 0.23"], "charge_on_the_first_reactants_atoms_e": 0.08, "structure_Å": "Zn 0.00 0.00 0.00; Cl -2.09 -0.29 1.18; Cl 1.28 1.65 -0.27; Cl 0.66 -2.26 0.98; Si -1.36 -2.20 0.29; H -0.85 -1.21 -0.89; H -1.98 -2.97 1.38; Cl -1.98 -3.40 -1.27"}]}], "rates": {"°C": [100, 200, 300, 400], "log10_rate_constant_cm3_per_molecule_and_s": {"ωB97M-V": [-26.3, -23.7, -22.0, -20.7], "PW6B95-D3(BJ)": [-24.6, -22.3, -20.9, -19.8], "PBE0-D3(BJ)": [-24.6, -22.3, -20.8, -19.8], "r²SCAN-D4": [-24.5, -22.2, -20.8, -19.7], "CCSD(T)": [-25.6, -23.1, -21.5, -20.3], "range": [1.8, 1.5, 1.2, 1.0]}, "ωB97M-V_log10_chance_per_collision": [-16.8, -14.2, -12.5, -11.3], "ωB97M-V_limited_at_300_°C_by": "a saddle", "ωB97M-V_tunnelling_factor_at_the_highest_saddle": [1.0, 1.0, 1.0, 1.0]}, "run_times": ["search over shapes, conformers and spins, with the learned potential OrbMol-v2, 4 runs (3 to 5 atoms): 11 to 15 s each on 4 vCPUs (AMD EPYC, Intel Xeon).", "ωB97X-D3(BJ) relaxations and vibrations, and single points in four functionals, in PySCF, 3 runs (3 to 5 atoms): 38 to 66 s each on 4 vCPUs (AMD EPYC, Intel Xeon).", "ωB97X-D3(BJ) relaxations and vibrations, and single points in four functionals, in PySCF (5 atoms): 83 s on 8 vCPUs (Intel Xeon).", "search for a reaction's path, with the learned potential OrbMol-v2, 2 runs (8 atoms): 169 to 177 s each on 16 vCPUs (AMD EPYC, Intel Xeon).", "ωB97X-D3(BJ) saddle search and vibrations, and single points in four functionals, in PySCF (8 atoms): 1,400 s on 8 vCPUs (AMD EPYC).", "CCSD(T) in a triple-zeta basis, and MP2 in that and a quadruple-zeta one, in PySCF (8 atoms): 1,764 s on 16 vCPUs (AMD EPYC).", "CCSD(T) in a triple-zeta basis, and MP2 in that and a quadruple-zeta one, in PySCF, 4 runs (3 to 5 atoms): 51 to 143 s each on 4 vCPUs (AMD EPYC, Intel Xeon)."]}